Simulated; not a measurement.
{"formula": "Fr4BiBr", "space_group": "C2/c", "property": "Bader charges", "method": {"name": "r²SCAN+rVV10, with Bader's analysis of the density", "program": "our DFT code", "known_error": "In our tests on over 100 crystals, our DFT code's and VASP's mean charges of an element differed by 0.01 e in the median, and by about 0.3 e at most, in perchlorates, where our DFT code's match a calculation with all the electrons."}, "notes": ["A Bader charge is not an oxidation state: in a salt it's usually smaller, and in an alloy it also counts how the atoms share the space.", "Our own script averages the atoms' charges, and gives any maximum of the density on a bond between two like atoms of a non-metal or metalloid to those atoms.", "Electrons between the atoms, as in an electride, count as an atom's unless the density has a maximum there.", "The values leave out spin–orbit coupling.", "The remaining notes are on the crystal's structure and ground state.", "Nearly all the compounds of Fr from which the hull is built are copies of like elements' compounds, so a missing competing phase is likelier than usual."], "caution": "The crystal's structure or ground state is in some doubt; see the notes after the results.", "values": {"mean_charges_e": {"Fr": 0.65, "Bi": -1.74, "Br": -0.85}, "mean_basin_volumes_Å3": {"Fr": 52.0, "Bi": 79.1, "Br": 41.0}}, "structure": {"cell": {"a": 11.153, "b": 16.873, "c": 7.788, "beta": 115.61}, "sites": [["Fr", "8f", 0.12, 0.1744, 0.086], ["Fr", "8f", 0.1984, 0.4346, 0.3129], ["Bi", "4e", 0, 0.6367, 0.25], ["Br", "4e", 0, -0.0061, 0.25]], "relaxed_in": "r²SCAN+rVV10", "starting_structure": "a guess, made by putting other elements into a known structure and scaling its cell"}, "ground_state": {"method": "r²SCAN+rVV10", "program": "our DFT code", "energy_above_hull_meV_per_atom": 46, "magnetic_order": "none"}, "notes_on_the_results": {"notes": ["The remaining notes are on the crystal's structure and ground state.", "The crystal's relaxation moved far from the starting structure.", "The ground state's bands, in r²SCAN+rVV10, touch or overlap only slightly, and that functional can close a real gap.", "Spin–orbit coupling takes the ground state's density of states at the Fermi level from 0.03 to 0.00 per eV per atom."]}, "run_times": {"this_property": ["Our DFT code, r²SCAN+rVV10 single point with Bader charges (12 atoms, 175 k-points): 75 s on 16 vCPUs (Intel Xeon)."]}}